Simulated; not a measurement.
{"formula": "LuNbO4", "space_group": "I4_1/a", "property": "Bader charges", "method": {"name": "r²SCAN, with Bader's analysis of the density", "program": "our DFT code", "known_error": "In our tests on over 100 crystals, our DFT code's and VASP's mean charges of an element differed by 0.01 e in the median, and by about 0.3 e at most, in perchlorates, where our DFT code's match a calculation with all the electrons."}, "notes": ["A Bader charge is not an oxidation state: in a salt it's usually smaller, and in an alloy it also counts how the atoms share the space.", "Our own script averages the atoms' charges, and gives any maximum of the density on a bond between two like atoms of a non-metal or metalloid to those atoms.", "The remaining notes are on the crystal's structure and ground state.", "In a wide-gap oxide of Ti, V, Nb, Ta, Mo or W, the gap in r²SCAN is typically 0 to 15% below the measured edge of absorption, by our tests."], "values": {"mean_charges_e": {"Lu": 2.28, "Nb": 2.8, "O": -1.27}, "mean_basin_volumes_Å3": {"Lu": 11.3, "Nb": 9.6, "O": 12.6}}, "structure": {"origin_choice": 2, "cell": {"a": 5.134, "c": 10.816}, "sites": [["Lu", "4a", 0, 0.25, 0.125], ["Nb", "4b", 0, 0.25, 0.625], ["O", "16f", 0.1828, 0.0024, 0.2845]], "relaxed_in": "r²SCAN", "starting_structure": "a guess, made by putting other elements into another crystal's structure, and relaxing or resizing it with learned potentials"}, "ground_state": {"method": "r²SCAN", "program": "our DFT code", "energy_above_hull_meV_per_atom": 0, "magnetic_order": "none"}, "run_times": {"this_property": ["Our DFT code, r²SCAN single point with Bader charges (12 atoms, 256 k-points): 32 s on 4 vCPUs (Intel Xeon)."]}}